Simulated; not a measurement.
{"formula": "Sb7O5F11", "space_group": "C2", "property": "effective masses", "method": {"name": "r²SCAN without spin–orbit coupling or phonons, as the bare bands' conductivity masses, averaged over each edge's carriers at 300 K", "program": "The DFT code and BoltzTraP2 26.3.1", "known_error": "We have no test on bands as narrow as its holes', whose masses depend strongly on the functional, and whose real carriers often hop as small polarons, while in our tests the electrons' masses of 12 semiconductors were 8% off HSE06's."}, "notes": ["A carrier's mass is the harmonic mean over directions.", "The distance to the next band is the least at one k-point, among the states within 0.1 eV of the edge.", "Spin–orbit coupling on its heavy atoms can change the masses markedly.", "Coordinates of k are in the reciprocal axes of the conventional cell.", "The remaining notes are on the crystal's structure and ground state.", "The gap in r²SCAN is typically 20 to 30% too narrow, by our tests."], "caution": "The crystal's structure or ground state is in some doubt; see the notes after the results.", "structure": {"cell": {"a": 14.821, "b": 5.618, "c": 9.091, "beta": 103.9}, "sites": [["Sb", "2a", 0, 0, 0], ["Sb", "4c", 0.0687, 0.3197, 0.7304], ["Sb", "4c", 0.1062, 0.8945, 0.4253], ["Sb", "4c", 0.2072, 0.3289, 0.1603], ["O", "2b", 0, 0.0256, 0.5], ["O", "4c", 0.0376, 0.1176, 0.2405], ["O", "4c", 0.0996, 0.2308, 0.9764], ["F", "2b", 0, 0.491, 0.5], ["F", "4c", -0.0031, 0.5924, 0.2108], ["F", "4c", 0.1533, 0.8226, 0.676], ["F", "4c", 0.1774, 0.1854, 0.4912], ["F", "4c", 0.2116, 0.7259, 0.9669], ["F", "4c", 0.2096, -0.0027, 0.2244]], "relaxed_in": "r²SCAN", "starting_structure": "a guess, made by putting other elements into another crystal's structure, and relaxing or resizing it with learned potentials"}, "values": {"electron_mass_mₑ": 2.7, "electron_masses_by_direction_mₑ": {"at 2° from c": 1.3, "along b": 4.2, "at 2° from the normal to the bc plane": 10}, "electron_density_of_states_mass_mₑ": 3.6, "effective_density_of_conduction_states_at_300_K_per_cm3": 1.7e+20, "conduction_bottom_at": "zone-boundary point k = (1, 0, −0.5)", "distance_to_the_next_conduction_band_eV": 0.34, "hole_mass_mₑ": 11, "hole_masses_by_direction_mₑ": {"along a": 7.0, "normal to the ab plane": 15, "along b": 17}, "hole_density_of_states_mass_mₑ": 12, "effective_density_of_valence_states_at_300_K_per_cm3": 1e+21, "valence_top_at": "near k = (1, 0.18, −0.5)", "distance_to_the_next_valence_band_eV": 0.01}, "ground_state": {"method": "r²SCAN", "program": "dft", "energy_above_hull_meV_per_atom": 24, "magnetic_order": "none"}, "notes_on_the_results": {"notes": ["The valence band comes within 0.02 eV of its top at the zone-boundary point k = (1, 0, −0.5) too.", "The remaining notes are on the crystal's structure and ground state.", "The crystal's relaxation moved far from the starting structure."]}, "run_times": {"this_property": ["r²SCAN single point with band energies, 5 runs (23 atoms, 30 k-points): from 16 s (bands at 50 k-points) to 82 s (bands at 320 k-points) on 16 vCPUs (AMD EPYC), summing to 4.8 min.", "r²SCAN single point with band energies (23 atoms, 30 k-points, bands at 1 k-point): 20 s on 4 vCPUs (AMD EPYC).", "BoltzTraP2, band interpolation and Boltzmann transport (23 atoms, 7 bands, 565 irreducible k-points): 5 s on 4 vCPUs (AMD EPYC).", "Together these used 78 vCPU-minutes."]}}